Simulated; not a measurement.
{"formula": "Ti5NbBi2", "space_group": "P-4m2", "property": "orbital make-up of the electronic states", "method": {"name": "r²SCAN, with Löwdin's projections of the states", "program": "our DFT code", "known_error": "In our tests on 61 crystals, our DFT code and VASP agreed within 0.05 eV on a centre and 1 point on a share nine times in ten, but another choice of orbitals often changes a share by 10 to 60% of itself, and typically moves a centre by 0.1 eV, or by 0.3 for an early metal's d and 0.7 for a metal's p."}, "notes": ["Our DFT code projects the states on free atoms' orbitals, made orthogonal by Löwdin's method, and our own script averages over energy, so counts and shares are approximate.", "A shell's centre is the mean energy of the middle 80% of its filled states, over all its element's atoms, and its marks are the means around their 10% and 90% points. Its count includes its share of the bonds, so a formally empty shell has one too.", "Energies are from the Fermi level, and states are counted down to −17 eV. A shell may have gaps between its marks, so its centre is a mean and needn't be a level. Weight in a distant band can pull a mark far out, and the centre too.", "Densities of states are of both spins, and are converged to about 5%, except beside narrow peaks and in dips. Those at the Fermi level are averaged over about 0.1 eV, so beside a steep edge they take in its tail.", "The rest of the states lies in shells that aren't named, such as most elements' outer s, or in no orbital, as between the atoms. Most metals' empty p shells aren't projected on, so their neighbours' counts and shares take in part of that weight.", "These states are calculated without spin–orbit coupling, which would split Bi 6p.", "The remaining notes are on the crystal's structure and ground state.", "r²SCAN can give a metal moments that are too large, or that the real one lacks, and can choose the wrong order."], "structure": {"cell": {"a": 5.321, "c": 5.318}, "sites": [["Ti", "1a", 0, 0, 0], ["Ti", "4k", 0.2473, 0.5, 0.2643], ["Nb", "1d", 0, 0, 0.5], ["Bi", "2g", 0, 0.5, 0.7628]], "relaxed_in": "r²SCAN", "starting_structure": "a guess, made by putting other elements into another crystal's structure, and relaxing or resizing it with learned potentials"}, "values": {"filled_shells": {"Ti 3d": {"electrons_per_atom": 3.0, "centre_eV": -1.4, "lower_mark_eV": -3.9, "upper_mark_eV": -0.3}, "Nb 4d": {"electrons_per_atom": 4.6, "centre_eV": -1.67, "lower_mark_eV": -4.3, "upper_mark_eV": -0.5}, "Bi 6s": {"electrons_per_atom": 1.6, "centre_eV": -12.17, "lower_mark_eV": -12.5, "upper_mark_eV": -10.5}, "Bi 6p": {"electrons_per_atom": 3.7, "centre_eV": -4.08, "lower_mark_eV": -5.5, "upper_mark_eV": -2.3}}, "states_at_the_fermi_level_per_eV_per_atom": 0.55, "mean_states_per_eV_per_atom_in_ranges_from_the_fermi_level": {"−1.5 to 0 eV": 1.09, "−0.3 to 0 eV": 0.76, "0 to 0.3 eV": 0.75, "0 to 1.5 eV": 0.91}, "shares_at_the_fermi_level_percent": {"Ti 3d": 77, "Nb 4d": 13, "Bi 6p": 3, "the rest": 7}, "states_at_the_fermi_level_per_eV_per_atom_of_its_element": {"Ti 3d": 0.68, "Nb 4d": 0.57, "Bi 6s": 0.006, "Bi 6p": 0.073}}, "ground_state": {"method": "r²SCAN", "program": "our DFT code", "energy_above_hull_meV_per_atom": 26, "magnetic_order": "ferromagnetic"}, "notes_on_the_results": {"notes": ["Within 1.5 eV of the Fermi level the density of states, per eV and atom and averaged over about 0.1 eV, is highest (1.44) at −1.40 eV. It stays above half of that from −1.98 to −0.12 eV, which reaches beyond those 1.5 eV. Within 1.5 eV of the Fermi level it is lowest (0.55) at +0.05 eV."]}, "run_times": {"this_property": ["Our DFT code, r²SCAN single point with density of states (8 atoms, 7×7×7 k-mesh, 13×13×13 k-mesh for the density of states, spin-polarised): 55 s on 16 vCPUs (AMD EPYC)."]}}